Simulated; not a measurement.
{"material": "Fd-3m NdMg₂(100) on Fm-3m PbSe(100)", "family": "metals on semiconductors and insulators", "design": {"substrate": "PbSe", "film": "NdMg2", "fit": 1}, "method": "One abrupt interface between two stoichiometric slabs in vacuum, at 0 K, with the film strained to the substrate. Indices are on the axes of each space group's standard setting. Each crystal was relaxed beforehand in r²SCAN+rVV10 in VASP. The learned potential PET-MAD ranked its faces and endings, and with D3 chose the arrangement, and but for magnetic metals and some other magnets set the film's thinning and inner displacements and each slab's far face, which DFT holds as they are. r²SCAN+rVV10 in our DFT code (PAW, 480 eV, dipole correction) relaxed up to 6 Å on each side of the interface, and the same atoms of each slab alone, for up to three pairs of endings. The values are those of the pair with the highest work of separation less the cost of its two cuts, which is the potential's less what the bare slabs gain in DFT. A further search with PET-MAD and D3 then tried the pairs of endings for which the first had kept no abrupt placing, and kept the lowest abrupt one or, failing that, the lowest that reacts. Its best pair of endings was relaxed in the same way, with its next if that was within 0.5 J/m², unless the potential put them over 1.5 J/m² behind the first search's best. They're ranked against single points of the first search's leading pair on that build, whose relaxed bare substrate they use where they share it. In that ranking the cuts' costs are from the bare slabs' DFT energies. Any lead of under 0.4 J/m² then counts as a tie, as does one against a further pair that rests on the cost of a slab whose two faces are unlike. Band edges are those of the unstrained bulk crystals in HSE06, plus any spin–orbit shift, lined up by the atoms' potentials in each slab's middle, and followed to the interface along any field there. The spin–orbit shifts of PbSe are HSE06's own, on that build. They're how far the whole zone's edges move, against the mean potential, when the coupling is turned on.", "check_against_measurements": {"summary": "The barriers were compared with published measurements on 249 pairs, whatever face was measured and with a pair's two barriers related by its measured gap, and were 0.45 eV off for electrons and 0.53 for holes (root mean square), with the largest misses on wide gaps. Their differences between two substrates under one metal beat predicting none, though for electrons only narrowly without the gaps of over 5 eV, but those between two metals on one substrate didn't: they were 0.44 eV off against 0.38, though 70% of those measured at 0.2 eV or more had the right sign. The works were compared with those of 62 pairs, mostly from liquid drops on ceramics or glass and then raised by 28% (the median by which the solid metals' calculated surface energies exceed their liquids' measured surface tensions), and were 0.76 J/m² too high on average, most of all on nitrides, SiC and diamond, and their differences were worse than predicting none (1.04 against 0.54 J/m²). The dipole is unchecked. Where two metals' barriers were calculated to differ by 0.65 eV or more, the measured difference was typically a third of that, so a ranking of metals is the calculation's, and may not hold in real contacts. The 25 electron barriers that were calculated at 0.6 eV or less, with 1.5 eV or more for holes, were 0.5 eV too low on average. About a fifth of the library was added after this comparison: most of its magnets, ordered alloys and semimetals, every crystal of over 24 atoms, and those with Pr, Nd or a noble gas. Eleven electron barriers with those metals, seven of them Cr's, were then 0.77 eV off, or 0.43 without Cr on BN, which was 2.2 eV too low. Three more were stopped unfinished.", "properties": {"electron barrier": {"bar": "missed, with an error in a change of substrate of 0.63 eV, against a bar of 0.40 and 1.31 for predicting no change", "least_change_taken_as_resolved": "0.65 eV"}, "hole barrier": {"bar": "missed, with an error in a change of substrate of 0.80 eV, against a bar of 0.40 and 1.71 for predicting no change", "least_change_taken_as_resolved": "0.8 eV"}}, "failed": {"a barrier's change between two metals on one substrate": "an error of 0.44 eV, against a bar of 0.40 and 0.38 for predicting no change", "work of separation": "an error in a change of 1.04 J/m², against a bar of 0.45 and 0.54 for predicting no change"}}, "known_limit": "Against measurements of liquid metals on crystals with a gap, this method's works of separation did worse than predicting no change. They are those of ideal, clean faces, and can be many times the measured ones, above all on diamond, SiC and nitrides. Our DFT code often warns that a k-mesh, which is shifted off Γ, lacks the crystal's symmetry. For 107 bulk crystals with that warning, the HSE06 gaps were within 0.1 eV of VASP's. Its effect on the slabs is untested.", "warnings": ["Nothing tests how far the two crystals would react in time, or whether this interface could be grown. Other faces, endings or oxygen contents can give very different values."], "caution": "Some of these results are doubtful; see the notes after them.", "substrate": {"formula": "PbSe", "space_group": "Fm-3m", "lattice_lengths_A": [6.145, 6.145, 6.145], "face": "(100)", "cells_in_the_ending": 1, "outer_planes_before_relaxing": "PbSe, PbSe at 3.1 Å", "on_the_relaxed_bare_face": "each element's outermost atom lies at a depth of 0.0 Å for Se and 0.1 Å for Pb", "hse06_gap_eV": 0.15, "r2scan_rvv10_gap_without_spin_orbit_coupling_eV": 0.57, "spin_orbit_coupling_included": true, "bare_ionisation_energy_eV": 4.52, "bare_electron_affinity_eV": 4.36}, "film": {"formula": "NdMg2", "space_group": "Fd-3m", "lattice_lengths_A": [8.653, 8.653, 8.653], "face": "(100)", "cells_in_the_ending": 1, "outer_planes_before_relaxing": "Nd, Mg₂ at 1.1 Å, Nd at 2.2 Å", "on_the_relaxed_bare_face": "each element's outermost atom lies at a depth of 0.0 Å for Nd and 0.7 Å for Mg", "note": "The lattice lengths are the unstrained crystal's, and the bare levels the strained film's.", "bare_work_function_eV": 3.07}, "fit": "1 cell of NdMg₂(100) on 2 of PbSe(100), with [01-1] along [001], in 37.8 Å² and 50 atoms; the film is strained by +0.4% and +0.4% in the plane and −0.2% along its normal", "values": {"electron_barrier_eV": null, "hole_barrier_eV": null, "work_of_separation_J_per_m2": 1.78, "shortest_distance_across_A": 2.65, "interface_dipole_eV": null}, "standard_errors": {"electron_barrier_eV": null, "hole_barrier_eV": null, "interface_dipole_eV": null}, "definitions": {"electron_barrier_eV": "The substrate's conduction edge less the Fermi level.", "hole_barrier_eV": "The Fermi level less the substrate's valence edge.", "work_of_separation_J_per_m2": "The energy to part the interface into two relaxed slabs, with the film still strained.", "shortest_distance_across_A": "The shortest distance between an atom of the substrate and one of the film.", "interface_dipole_eV": "How far joining raises the film's levels against the substrate's, from where a common vacuum level puts them.", "standard_errors": "Rough allowances for tied endings, a field in a slab, charge in r²SCAN's bands or a semimetal's gap on the k-mesh. They aren't statistical, and leave out the method's own error."}, "search": ["the learned potential PET-MAD, with D3's dispersion, relaxed 30 placings of 3 pairs of endings in its first search and 32 more in its further one, and has a work of separation of 1.91 J/m² for the reported placing", "PbSe ends, before relaxing and in one cell of its face, in PbSe, PbSe at 3.1 Å", "NdMg₂ ends, before relaxing and in one cell of its face, in Nd, Mg₂ at 1.1 Å, Nd at 2.2 Å", "the potential has no spin, and was given La in place of Nd"], "other_endings": null, "bonding": "shortest distance across 2.65 Å (Mg–Se, the film's atom first); contacts within 1.17 times their covalent radii and 0.7 Å of both atoms' shortest: Mg–Se 10.6 per nm² at 2.65–2.73 Å, Nd–Se 13.2 per nm² at 2.80–3.35 Å, Mg–Pb 5.3 per nm² at 3.31–3.32 Å, Nd–Pb 7.9 per nm² at 3.40–3.69 Å", "structure": {"cell_A": [[4.345, 4.345, 0.0], [-4.345, 4.345, 0.0], [0.0, 0.0, 50.4]], "symbols": "Pb Se Pb Se Pb Se Pb Se Pb Se Pb Se Pb Se Pb Se Pb Se Pb Se Pb Se Pb Se Pb Se Pb Se Pb Se Pb Se Mg Mg Nd Mg Mg Nd Mg Mg Nd Mg Mg Nd Mg Mg Nd Mg Mg Nd", "substrate_atoms": 32, "positions_from_the_learned_potential_A": [[2.17, 2.17, 7.48], [-0.0, 8.68, 7.46], [4.34, 4.34, 10.36], [2.17, 2.17, 10.37], [2.17, 2.17, 13.57], [0.0, 0.0, 13.57], [0.0, 0.0, 16.64], [2.17, 2.17, 16.64], [2.17, 2.17, 19.72], [0.0, 0.0, 19.72], [0.0, 0.0, 22.79], [2.17, 2.17, 22.79], [-1.98, 6.52, 25.79], [-0.05, 0.06, 25.82], [-2.9, 3.17, 29.62], [0.54, 4.55, 30.03], [2.17, 6.52, 7.48], [-0.0, 4.34, 7.46], [-0.0, 4.34, 10.36], [2.17, 6.51, 10.37], [-2.17, 2.17, 13.57], [0.0, 4.35, 13.57], [0.0, 4.35, 16.64], [-2.17, 2.17, 16.64], [-2.17, 2.17, 19.72], [0.0, 4.35, 19.72], [0.0, 4.35, 22.79], [-2.17, 2.17, 22.79], [2.01, 6.55, 25.81], [0.02, 4.3, 25.83], [0.03, 2.26, 28.17], [-0.28, 0.9, 30.84], [1.54, 3.41, 42.93], [-0.65, 5.59, 42.94], [-3.9, 4.5, 41.9], [1.54, 5.6, 40.87], [-0.66, 3.4, 40.86], [-1.73, 6.68, 39.9], [-2.82, 3.41, 38.69], [-0.64, 1.24, 38.7], [0.45, 4.5, 37.6], [-2.81, 5.59, 36.52], [-0.64, 7.76, 36.52], [-1.74, 2.36, 35.42], [1.58, 3.35, 34.28], [-0.6, 5.53, 34.29], [-3.71, 4.31, 33.4], [1.64, 5.59, 32.19], [-0.68, 3.36, 32.07], [-1.72, 6.7, 30.59]], "relaxed_positions_A": [[2.17, 2.17, 7.48], [-0.0, 8.68, 7.46], [4.34, 4.34, 10.36], [2.17, 2.17, 10.37], [2.17, 2.17, 13.57], [0.0, 0.0, 13.57], [0.0, 0.0, 16.64], [2.17, 2.17, 16.64], [2.17, 2.17, 19.72], [0.0, 0.0, 19.72], [0.0, 0.0, 22.79], [2.17, 2.17, 22.79], [-2.0, 6.47, 25.79], [0.01, 0.02, 25.8], [-2.98, 3.41, 29.61], [0.56, 4.53, 29.96], [2.17, 6.52, 7.48], [-0.0, 4.34, 7.46], [-0.0, 4.34, 10.36], [2.17, 6.51, 10.37], [-2.17, 2.17, 13.57], [0.0, 4.35, 13.57], [0.0, 4.35, 16.64], [-2.17, 2.17, 16.64], [-2.17, 2.17, 19.72], [0.0, 4.35, 19.72], [0.0, 4.35, 22.79], [-2.17, 2.17, 22.79], [2.05, 6.49, 25.78], [0.02, 4.28, 25.83], [-0.01, 2.13, 28.22], [-0.41, 0.99, 30.91], [1.55, 3.4, 42.92], [-0.64, 5.58, 42.92], [-3.9, 4.49, 41.89], [1.55, 5.59, 40.85], [-0.65, 3.39, 40.85], [-1.72, 6.67, 39.89], [-2.81, 3.41, 38.68], [-0.63, 1.23, 38.68], [0.45, 4.5, 37.59], [-2.8, 5.58, 36.5], [-0.63, 7.75, 36.5], [-1.71, 2.32, 35.45], [1.56, 3.37, 34.28], [-0.63, 5.56, 34.3], [-3.77, 4.38, 33.35], [1.55, 5.65, 32.15], [-0.72, 3.46, 32.04], [-1.73, 6.74, 30.59]], "largest_force_eV_per_A": 0.065}, "notes_on_the_results": {"warnings": ["Spin–orbit coupling may close or invert PbSe's gap, so its edges may be out by a few tenths of an eV.", "The Fermi level has reached r²SCAN's own conduction band, whose carriers hold it back, so the barriers are less sure. The edges are read just behind the relaxed atoms.", "The joined cell has rearranged, moving an atom of Se in PbSe by 3.5 Å, and another search could end elsewhere.", "The 4f electrons of Nd are held in the core, as for a trivalent atom. The earlier build, which ran the first search's pairs and any first HSE06 run, had pslibrary's PAW files with an added f projector that was set by agreement with VASP.", "The comparison with measurements was made on an earlier build than this pair's runs, and wasn't repeated on theirs.", "The comparison with measurements had no search of the whole zone, and took every spin–orbit shift from r²SCAN, so it doesn't test how the edges of PbSe are found here."], "why_null": "Values of electron_barrier_eV, hole_barrier_eV, interface_dipole_eV and other_endings that aren't known to be sound are left out."}, "run_times": ["structure search with the learned potential PET-MAD and D3 (50 atoms): 122 s on 16 vCPUs (AMD EPYC).", "r²SCAN+rVV10 potentials and edges of a bulk crystal in our DFT code (2 atoms): 4 s on 16 vCPUs (AMD EPYC).", "HSE06 band edges of a bulk crystal in our DFT code (2 atoms): 6 s on 16 vCPUs (AMD EPYC).", "r²SCAN+rVV10 relaxation of a slab in our DFT code, 5 runs (18 to 50 atoms): 66 to 795 s each on 16 vCPUs (Intel Xeon).", "r²SCAN+rVV10 single point of a slab in our DFT code, 5 runs (18 to 50 atoms): 36 to 226 s each on 16 vCPUs (AMD EPYC, Intel Xeon).", "structure search with the learned potential PET-MAD and D3 (50 atoms): 108 s on 16 vCPUs (AMD EPYC).", "r²SCAN+rVV10 single point of a slab in our DFT code, 2 runs (50 atoms): 123 to 264 s each on 16 vCPUs (Intel Xeon).", "r²SCAN+rVV10 single point of a slab in our DFT code, 3 runs (18 to 32 atoms): 29 to 101 s each on 8 vCPUs (AMD EPYC, Intel Xeon).", "potentials and band edges of a bulk crystal in our DFT code, in r²SCAN+rVV10 (2 atoms): 10 s on 16 vCPUs (Intel Xeon).", "r²SCAN+rVV10 relaxation of a slab in our DFT code (50 atoms): 473 s on 16 vCPUs (Intel Xeon).", "r²SCAN+rVV10 relaxation of a slab in our DFT code (18 atoms): 33 s on 8 vCPUs (AMD EPYC).", "energies of bare slabs, with their faces cut and relaxed, in the learned potential PET-MAD with D3 (18 atoms): 18 s on 4 vCPUs (Intel Xeon).", "HSE06 band edges of PbSe, at listed points and over the zone, in our DFT code (2 atoms): 9 s on 16 vCPUs (Intel Xeon).", "HSE06 band edges of PbSe over the zone, without and with spin–orbit coupling, each started from r²SCAN, in our DFT code (2 atoms): 41 s on 16 vCPUs (Intel Xeon)."]}